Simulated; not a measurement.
{"formula": "Ag2ZnSnTe4", "space_group": "I-42m", "property": "plasma frequency and Fermi velocity", "method": {"name": "r²SCAN+rVV10", "program": "The DFT code and BoltzTraP2 26.3.1", "known_error": "In our tests on 28 metals, its plasma frequencies missed the measured ones by 13% in the median and were mostly too high, most of all in the magnets Fe and FeSn, at 1.7 and 2.6 times the measured."}, "notes": ["The remaining notes are on the crystal's structure and ground state.", "r²SCAN+rVV10 puts Cu's and Ag's filled d levels too high, so such a compound's gap is typically 0.6 to 1.1 eV too narrow, and can close."], "caution": "Some of these results are doubtful; see the notes after them.", "structure": {"cell": {"a": 6.231, "c": 13.017}, "sites": [["Ag", "4d", 0, 0.5, 0.25], ["Zn", "2a", 0, 0, 0], ["Sn", "2b", 0, 0, 0.5], ["Te", "8i", 0.2593, 0.2593, 0.3765]], "relaxed_in": "r²SCAN+rVV10", "starting_structure": "a guess, made by putting other elements into a structure that a learned potential had relaxed, and scaling its cell"}, "values": {"plasma_frequency_eV": null, "rms_fermi_velocity_1e5_m_per_s": null, "resistivity_times_mean_free_path_1e-16_ohm_m2": null}, "ground_state": {"method": "r²SCAN+rVV10", "program": "dft", "energy_above_hull_meV_per_atom": 37, "magnetic_order": "none"}, "notes_on_the_results": {"notes": ["BoltzTraP2 interpolated the bands from 3848 irreducible k-points. The sums over the Fermi surface are at 300 K, without spin–orbit coupling. The plasma frequency is Drude's, unscreened. All electrons are taken to have one mean free path λ, which isn't calculated. Correlations that make electrons heavier are left out. The figures below failed a check, so they are only a guide, and aren't given as values.", "The plasma frequency is 0.21 eV in the ab plane and 0.16 along c, with a root mean square of 0.19. The root-mean-square velocity is 2.81 × 10⁵ m/s. On their own k-mesh, these sums have 0.006 states per eV and atom at the Fermi level.", "The resistivity times λ is 4200 × 10⁻¹⁶ Ω m² in the ab plane and 5500 along c, with a harmonic mean of 4500. A product of over 999 isn't given as a value, since it is only rough, and the k-mesh's noise can make it far too low.", "With under 0.02 states per eV and atom at the Fermi level the sums are unsure, since the k-meshes may miss or misjudge such small pockets of carriers. The valence and conduction bands overlap by next to nothing, if at all, so the number of carriers depends strongly on the temperature.", "A plasma frequency under 0.2 eV may be mostly the k-mesh's noise."]}, "run_times": {"this_property": ["r²SCAN+rVV10 single point with band energies (8 atoms, 200 k-points, bands at 38 k-points): 21 s on 4 vCPUs (AMD EPYC).", "r²SCAN+rVV10 single point with band energies, 12 runs (8 atoms, 200 k-points): from 12 s (bands at 89 k-points) to 1.8 min (bands at 1,283 k-points) on 16 vCPUs (AMD EPYC), summing to 8.8 min.", "BoltzTraP2, band interpolation and Boltzmann transport, 5 runs (8 atoms, 4 bands): from 2 s (38 irreducible k-points) to 17 s (1,352 irreducible k-points) on 4 vCPUs (AMD EPYC), summing to 28 s.", "BoltzTraP2, band interpolation and Boltzmann transport (8 atoms, 4 bands, 3,848 irreducible k-points): 56 s on 32 vCPUs (AMD EPYC).", "Together these used 2.9 vCPU-hours."]}}